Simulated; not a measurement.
{"material": "C2/c Cu₆Sn₅(100) on P4₂/mnm RuIn₃(101)", "family": "metals on semiconductors and insulators", "design": {"substrate": "RuIn3", "film": "Cu6Sn5", "fit": 1}, "method": "One abrupt interface between two stoichiometric slabs in vacuum, at 0 K, with the film strained to the substrate. Indices are on the axes of each space group's standard setting. Each crystal was relaxed beforehand in r²SCAN+rVV10 in VASP. The learned potential PET-MAD ranked its faces and endings, and with D3 chose the arrangement, and but for magnetic metals and some other magnets set the film's thinning and inner displacements and each slab's far face, which DFT holds as they are. r²SCAN+rVV10 in our DFT code (PAW, 480 eV, dipole correction) relaxed up to 6 Å on each side of the interface, and the same atoms of each slab alone, for up to three pairs of endings. The values are those of the pair with the highest work of separation less the cost of its two cuts, which is the potential's less what the bare slabs gain in DFT. Band edges are those of the unstrained bulk crystals in HSE06, plus any spin–orbit shift from r²SCAN in VASP, lined up by the atoms' potentials in each slab's middle, and followed to the interface along any field there.", "check_against_measurements": {"summary": "The barriers were compared with published measurements on 249 pairs, whatever face was measured and with a pair's two barriers related by its measured gap, and were 0.45 eV off for electrons and 0.53 for holes (root mean square), with the largest misses on wide gaps. Their differences between two substrates under one metal beat predicting none, though for electrons only narrowly without the gaps of over 5 eV, but those between two metals on one substrate didn't: they were 0.44 eV off against 0.38, though 70% of those measured at 0.2 eV or more had the right sign. The works were compared with those of 62 pairs, mostly from liquid drops on ceramics or glass and then raised by 28% (the median by which the solid metals' calculated surface energies exceed their liquids' measured surface tensions), and were 0.76 J/m² too high on average, most of all on nitrides, SiC and diamond, and their differences were worse than predicting none (1.04 against 0.54 J/m²). The dipole is unchecked. Where two metals' barriers were calculated to differ by 0.65 eV or more, the measured difference was typically a third of that, so a ranking of metals is the calculation's, and may not hold in real contacts. The 25 electron barriers that were calculated at 0.6 eV or less, with 1.5 eV or more for holes, were 0.5 eV too low on average. About a fifth of the library was added after this comparison: most of its magnets, ordered alloys and semimetals, every crystal of over 24 atoms, and those with Pr, Nd or a noble gas. Eleven electron barriers with those metals, seven of them Cr's, were then 0.77 eV off, or 0.43 without Cr on BN, which was 2.2 eV too low. Three more were stopped unfinished.", "properties": {"electron barrier": {"bar": "missed, with an error in a change of substrate of 0.63 eV, against a bar of 0.40 and 1.31 for predicting no change", "least_change_taken_as_resolved": "0.65 eV"}, "hole barrier": {"bar": "missed, with an error in a change of substrate of 0.80 eV, against a bar of 0.40 and 1.71 for predicting no change", "least_change_taken_as_resolved": "0.8 eV"}}, "failed": {"a barrier's change between two metals on one substrate": "an error of 0.44 eV, against a bar of 0.40 and 0.38 for predicting no change", "work of separation": "an error in a change of 1.04 J/m², against a bar of 0.45 and 0.54 for predicting no change"}}, "known_limit": "Against measurements of liquid metals on crystals with a gap, this method's works of separation did worse than predicting no change. They are those of ideal, clean faces, and can be many times the measured ones, above all on diamond, SiC and nitrides.", "warnings": ["Nothing tests how far the two crystals would react in time, or whether this interface could be grown. Other faces, endings or oxygen contents can give very different values."], "caution": "Some of these results are doubtful; see the notes after them.", "substrate": {"formula": "RuIn3", "space_group": "P4_2/mnm", "lattice_lengths_A": [7.008, 7.008, 7.279], "face": "(101)", "cells_in_the_ending": 1, "outer_planes_before_relaxing": "In, In₂ at 0.4 Å, Ru₂ at 0.8 Å, In₂ at 2.0 Å (the cut goes through a plane of In₂, and leaves it partly filled, with In)", "on_the_relaxed_bare_face": "each element's outermost atom lies at a depth of 0.0 Å for In and 0.7 Å for Ru", "hse06_gap_eV": 0.56, "r2scan_rvv10_gap_without_spin_orbit_coupling_eV": 0.38, "spin_orbit_coupling_included": true, "bare_ionisation_energy_eV": 4.35, "bare_electron_affinity_eV": 3.79}, "film": {"formula": "Cu6Sn5", "space_group": "C2/c", "lattice_lengths_A": [10.944, 7.237, 9.824], "face": "(100)", "cells_in_the_ending": 1, "outer_planes_before_relaxing": "Cu₂Sn₂, Cu₂Sn₂ at 1.2 Å, Cu₄Sn₂ at 2.3 Å", "on_the_relaxed_bare_face": "each element's outermost atom lies at a depth of 0.0 Å for Sn and 0.3 Å for Cu", "note": "The lattice lengths are the unstrained crystal's, and the bare levels the strained film's.", "bare_work_function_eV": 4.61}, "fit": "1 cell of Cu₆Sn₅(100) on 1 of RuIn₃(101), with [010] along [010], in 70.8 Å² and 146 atoms; the film is strained by +2.9% and −3.2% in the plane and +0.4% along its normal", "values": {"electron_barrier_eV": 0.14, "hole_barrier_eV": 0.42, "work_of_separation_J_per_m2": 2.23, "shortest_distance_across_A": 2.51, "interface_dipole_eV": 0.68}, "standard_errors": {"work_of_separation_J_per_m2": 0.07, "electron_barrier_eV": 0.03, "hole_barrier_eV": 0.03, "interface_dipole_eV": 0.17, "shortest_distance_across_A": 0.06}, "definitions": {"electron_barrier_eV": "The substrate's conduction edge less the Fermi level.", "hole_barrier_eV": "The Fermi level less the substrate's valence edge.", "work_of_separation_J_per_m2": "The energy to part the interface into two relaxed slabs, with the film still strained.", "shortest_distance_across_A": "The shortest distance between an atom of the substrate and one of the film.", "interface_dipole_eV": "How far joining raises the film's levels against the substrate's, from where a common vacuum level puts them.", "standard_errors": "Rough allowances for tied endings, a field in a slab, charge in r²SCAN's bands or a semimetal's gap on the k-mesh. They aren't statistical, and leave out the method's own error."}, "search": ["the learned potential PET-MAD, with D3's dispersion, relaxed 126 placings of 9 pairs of endings, and has a work of separation of 2.28 J/m² for this one", "RuIn₃ ends, before relaxing and in one cell of its face, in In, In₂ at 0.4 Å, Ru₂ at 0.8 Å, In₂ at 2.0 Å (the cut goes through a plane of In₂, and leaves it partly filled, with In)", "Cu₆Sn₅ ends, before relaxing and in one cell of its face, in Cu₂Sn₂, Cu₂Sn₂ at 1.2 Å, Cu₄Sn₂ at 2.3 Å"], "other_endings": ["in the same DFT with Cu₆Sn₅ ending in Cu₂Sn₂, Cu₄Sn₂ at 1.2 Å, Cu₂Sn₂ at 2.3 Å, which ranks 0.08 J/m² behind: electron barrier 0.13 eV, hole barrier 0.43 eV, dipole +0.62 eV and work of separation 2.15 J/m², with a bare work function of 4.54 eV for Cu₆Sn₅ and Cu–In nearest across (its joined cell's furthest atom, of In, moved 1.31 Å; less sure, for charge in r²SCAN's own bands, states deep in a bare slab's gap and a rearranged joined cell)", "in the same DFT with RuIn₃ ending in In, In₂ at 0.5 Å, Ru₂ at 1.7 Å, In₂ at 2.1 Å (the cut goes through a plane of In₂, and leaves it partly filled, with In) and Cu₆Sn₅ ending in Cu₂Sn₂, Cu₄Sn₂ at 1.2 Å, Cu₂Sn₂ at 2.3 Å, which ranks 0.11 J/m² behind: electron barrier 0.20 eV, hole barrier 0.36 eV, dipole +0.34 eV and work of separation 2.08 J/m², with a bare ionisation energy of 4.56 eV for RuIn₃, a bare work function of 4.54 eV for Cu₆Sn₅ and Cu–In nearest across (its joined cell's furthest atom, of In, moved 0.70 Å; less sure, for a field in a slab and states deep in a bare slab's gap)", "another pair of endings ties with the first, in this ranking or in the potential's alone, so its values could have come first"], "bonding": "shortest distance across 2.51 Å (Cu–In, the film's atom first); contacts within 1.17 times their covalent radii and 0.7 Å of both atoms' shortest: Cu–In 9.9 per nm² at 2.51–2.94 Å, Sn–Ru 5.6 per nm² at 2.71–2.80 Å, Cu–Ru 5.6 per nm² at 2.76–2.90 Å, Sn–In 8.5 per nm² at 2.92–3.17 Å", "structure": {"cell_A": [[7.008, 0.0, 0.0], [0.0, 10.104, 0.0], [0.0, 0.0, 56.0]], "symbols": "In In In Ru Ru In In In In In In Ru Ru In In In In In In Ru Ru In In In In In In Ru Ru In In In In In In Ru Ru In In In In In In Ru Ru In In In In In In Ru Ru In In In In In In Ru Ru In In In In In In Ru Ru In In In In In In Ru Ru In In In Sn Sn Cu Cu Sn Sn Cu Cu Cu Cu Cu Cu Sn Sn Cu Cu Sn Sn Cu Cu Sn Sn Sn Sn Cu Cu Sn Sn Cu Cu Cu Cu Cu Cu Sn Sn Cu Cu Sn Sn Cu Cu Sn Sn Sn Sn Cu Cu Sn Sn Cu Cu Cu Cu Cu Cu Sn Sn Cu Cu Sn Sn Cu Cu Sn Sn", "substrate_atoms": 80, "positions_from_the_learned_potential_A": [[3.36, 6.28, 7.61], [5.73, 3.96, 7.99], [4.98, 9.2, 7.81], [5.85, 6.69, 8.3], [4.49, 1.64, 8.33], [2.54, 0.41, 9.45], [1.04, 5.58, 9.34], [3.23, 3.42, 9.72], [0.18, 8.45, 9.76], [4.6, 6.29, 10.5], [5.95, 1.22, 10.37], [1.1, 10.09, 11.62], [2.38, 5.04, 11.65], [1.07, 2.76, 11.99], [2.39, 7.81, 12.01], [3.52, 0.78, 12.42], [6.99, 5.8, 12.42], [5.93, 8.84, 12.78], [4.56, 3.78, 12.76], [5.92, 1.52, 13.18], [4.6, 6.58, 13.18], [2.42, 5.33, 14.38], [1.09, 0.28, 14.38], [3.5, 8.25, 14.92], [0.0, 3.2, 14.92], [4.59, 1.06, 15.47], [5.92, 6.11, 15.47], [1.09, 4.87, 16.66], [2.41, 9.92, 16.66], [1.09, 7.62, 17.04], [2.42, 2.57, 17.04], [3.5, 5.63, 17.45], [0.0, 0.58, 17.45], [5.92, 3.63, 17.86], [4.59, 8.68, 17.86], [5.92, 6.38, 18.23], [4.6, 1.33, 18.23], [2.42, 0.09, 19.43], [1.09, 5.14, 19.43], [3.5, 3.01, 19.97], [0.0, 8.06, 19.97], [4.59, 5.92, 20.52], [5.92, 0.87, 20.52], [1.09, 9.73, 21.71], [2.41, 4.68, 21.71], [1.09, 2.38, 22.09], [2.42, 7.43, 22.09], [3.5, 0.38, 22.5], [0.0, 5.44, 22.5], [5.92, 8.49, 22.91], [4.59, 3.44, 22.91], [5.92, 1.14, 23.28], [4.6, 6.19, 23.28], [2.42, 4.95, 24.47], [1.09, 10.0, 24.47], [3.5, 7.87, 25.02], [0.0, 2.81, 25.02], [4.59, 0.68, 25.57], [5.92, 5.73, 25.57], [1.09, 4.49, 26.76], [2.41, 9.54, 26.76], [1.09, 7.26, 27.12], [2.4, 2.2, 27.1], [3.53, 5.24, 27.48], [7.0, 0.18, 27.52], [5.99, 3.25, 27.94], [4.58, 8.31, 27.97], [5.93, 6.04, 28.31], [4.6, 0.97, 28.27], [2.36, 9.86, 29.52], [1.18, 4.83, 29.5], [3.78, 2.81, 29.92], [0.04, 7.63, 30.08], [4.33, 5.93, 30.52], [5.72, 0.45, 30.57], [0.76, 9.46, 31.79], [2.6, 4.24, 31.76], [1.49, 1.86, 31.65], [3.28, 8.61, 32.16], [0.03, 4.46, 32.29], [5.96, 2.01, 48.39], [4.34, 7.05, 48.39], [4.97, 4.46, 48.06], [5.33, 9.51, 48.06], [0.78, 8.67, 47.43], [2.51, 3.62, 47.43], [1.3, 1.29, 47.16], [1.99, 6.35, 47.16], [5.01, 3.06, 46.04], [5.29, 8.11, 46.04], [4.02, 5.56, 46.0], [6.28, 0.51, 46.0], [6.59, 5.72, 46.37], [3.71, 0.66, 46.37], [1.77, 4.94, 45.02], [1.52, 9.99, 45.02], [2.82, 7.69, 44.98], [0.47, 2.64, 44.98], [5.09, 1.62, 44.01], [5.21, 6.67, 44.01], [4.07, 4.13, 43.79], [6.22, 9.19, 43.79], [2.69, 1.16, 43.01], [0.6, 6.21, 43.01], [1.66, 3.65, 42.79], [1.62, 8.7, 42.79], [4.05, 7.77, 41.85], [6.24, 2.72, 41.85], [4.98, 0.36, 41.82], [5.32, 5.41, 41.82], [1.64, 2.23, 40.7], [1.64, 7.29, 40.7], [0.48, 4.76, 40.7], [2.8, 9.81, 40.7], [3.03, 4.76, 40.7], [0.25, 9.81, 40.7], [5.32, 4.11, 39.58], [4.98, 9.16, 39.58], [6.24, 6.8, 39.55], [4.05, 1.75, 39.55], [1.62, 0.82, 38.61], [1.66, 5.87, 38.61], [0.59, 3.31, 38.39], [2.69, 8.36, 38.39], [6.2, 0.34, 37.61], [4.09, 5.4, 37.59], [5.16, 2.83, 37.38], [5.1, 7.88, 37.37], [0.53, 6.9, 36.43], [2.77, 1.89, 36.4], [1.49, 9.59, 36.44], [1.81, 4.56, 36.41], [5.19, 1.43, 35.3], [5.08, 6.49, 35.3], [3.95, 4.04, 35.27], [6.3, 8.95, 35.38], [6.5, 3.95, 35.31], [3.77, 9.09, 35.24], [1.81, 3.18, 34.2], [1.5, 8.27, 34.23], [2.46, 5.88, 33.96], [0.66, 0.77, 34.22], [5.28, 0.09, 33.19], [4.83, 5.33, 33.11], [4.46, 2.62, 32.97], [6.16, 7.61, 33.01]], "relaxed_positions_A": [[3.36, 6.28, 7.61], [5.73, 3.96, 7.99], [4.98, 9.2, 7.81], [5.85, 6.69, 8.3], [4.49, 1.64, 8.33], [2.54, 0.41, 9.45], [1.04, 5.58, 9.34], [3.23, 3.42, 9.72], [0.18, 8.45, 9.76], [4.6, 6.29, 10.5], [5.95, 1.22, 10.37], [1.1, 10.09, 11.62], [2.38, 5.04, 11.65], [1.07, 2.76, 11.99], [2.39, 7.81, 12.01], [3.52, 0.78, 12.42], [6.99, 5.8, 12.42], [5.93, 8.84, 12.78], [4.56, 3.78, 12.76], [5.92, 1.52, 13.18], [4.6, 6.58, 13.18], [2.42, 5.33, 14.38], [1.09, 0.28, 14.38], [3.5, 8.25, 14.92], [0.0, 3.2, 14.92], [4.59, 1.06, 15.47], [5.92, 6.11, 15.47], [1.09, 4.87, 16.66], [2.41, 9.92, 16.66], [1.09, 7.62, 17.04], [2.42, 2.57, 17.04], [3.5, 5.63, 17.45], [0.0, 0.58, 17.45], [5.92, 3.63, 17.86], [4.59, 8.68, 17.86], [5.92, 6.38, 18.23], [4.6, 1.33, 18.23], [2.42, 0.09, 19.43], [1.09, 5.14, 19.43], [3.5, 3.01, 19.97], [0.0, 8.06, 19.97], [4.59, 5.92, 20.52], [5.92, 0.87, 20.52], [1.09, 9.73, 21.71], [2.41, 4.68, 21.71], [1.09, 2.38, 22.09], [2.42, 7.43, 22.09], [3.5, 0.38, 22.5], [0.0, 5.44, 22.5], [5.92, 8.49, 22.91], [4.59, 3.44, 22.91], [5.92, 1.14, 23.28], [4.6, 6.19, 23.28], [2.42, 4.95, 24.47], [1.09, 10.0, 24.47], [3.5, 7.87, 25.02], [0.0, 2.81, 25.02], [4.59, 0.68, 25.57], [5.92, 5.73, 25.57], [1.09, 4.49, 26.76], [2.41, 9.54, 26.76], [1.09, 7.25, 27.12], [2.4, 2.18, 27.12], [3.53, 5.24, 27.47], [7.0, 0.17, 27.53], [6.0, 3.23, 27.95], [4.58, 8.3, 27.97], [5.93, 6.0, 28.33], [4.57, 0.94, 28.28], [2.36, 9.83, 29.53], [1.18, 4.83, 29.5], [3.76, 2.83, 29.89], [0.07, 7.63, 30.09], [4.34, 5.9, 30.55], [5.71, 0.43, 30.59], [0.75, 9.45, 31.85], [2.6, 4.24, 31.79], [1.48, 1.85, 31.66], [3.26, 8.65, 32.2], [0.04, 4.48, 32.29], [5.96, 1.97, 48.42], [4.33, 7.02, 48.42], [4.97, 4.43, 48.09], [5.33, 9.48, 48.09], [0.77, 8.64, 47.46], [2.51, 3.59, 47.46], [1.3, 1.26, 47.19], [1.99, 6.31, 47.19], [5.0, 3.02, 46.07], [5.29, 8.08, 46.07], [4.01, 5.53, 46.03], [6.28, 0.47, 46.03], [6.59, 5.68, 46.4], [3.7, 0.62, 46.4], [1.76, 4.91, 45.05], [1.52, 9.96, 45.05], [2.82, 7.66, 45.01], [0.46, 2.6, 45.01], [5.08, 1.59, 44.04], [5.2, 6.64, 44.04], [4.07, 4.1, 43.82], [6.22, 9.15, 43.82], [2.69, 1.12, 43.04], [0.59, 6.18, 43.04], [1.66, 3.61, 42.82], [1.62, 8.67, 42.82], [4.05, 7.74, 41.88], [6.24, 2.69, 41.88], [4.97, 0.32, 41.85], [5.31, 5.38, 41.85], [1.64, 2.2, 40.73], [1.64, 7.25, 40.73], [0.48, 4.73, 40.73], [2.8, 9.78, 40.73], [3.03, 4.73, 40.73], [0.25, 9.78, 40.73], [5.32, 4.07, 39.61], [4.97, 9.13, 39.61], [6.24, 6.77, 39.58], [4.05, 1.71, 39.58], [1.62, 0.78, 38.64], [1.66, 5.83, 38.64], [0.59, 3.27, 38.42], [2.69, 8.32, 38.42], [6.19, 0.3, 37.67], [4.09, 5.35, 37.64], [5.18, 2.8, 37.41], [5.09, 7.86, 37.41], [0.52, 6.89, 36.47], [2.77, 1.87, 36.45], [1.47, 9.58, 36.48], [1.8, 4.54, 36.44], [5.17, 1.41, 35.32], [5.09, 6.47, 35.34], [3.95, 4.04, 35.3], [6.31, 8.95, 35.4], [6.5, 3.89, 35.33], [3.78, 9.09, 35.3], [1.84, 3.18, 34.22], [1.49, 8.27, 34.25], [2.47, 5.87, 34.0], [0.66, 0.78, 34.25], [5.3, 0.1, 33.21], [4.85, 5.31, 33.16], [4.47, 2.62, 32.94], [6.12, 7.62, 33.01]], "largest_force_eV_per_A": 0.016}, "notes_on_the_results": {"warnings": ["The slab of RuIn₃ carries a field, by which its levels are put 0.15 eV lower at the interface than in its middle. The values are less sure for that.", "Alone, the slab of RuIn₃ has states deep in its gap, as a face that isn't fully reconstructed does. Its bare levels, the dipole and the work may therefore be far from a real surface's, and so may the line-up where the crystals hardly bond.", "The joined cell has rearranged, moving an atom of In in RuIn₃ by 1.8 Å, and another search could end elsewhere."]}, "run_times": ["structure search with the learned potential PET-MAD and D3 (146 atoms): 525 s on 16 vCPUs (Intel Xeon).", "r²SCAN+rVV10 potentials and edges of a bulk crystal in our DFT code (16 atoms): 7 s on 16 vCPUs (AMD EPYC).", "HSE06 band edges of a bulk crystal in our DFT code (16 atoms): 5 s on 60 vCPUs (AMD EPYC).", "r²SCAN+rVV10 relaxation of a slab in our DFT code, 7 runs (66 to 146 atoms): 75 to 890 s each on 16 vCPUs (AMD EPYC, Intel Xeon).", "r²SCAN+rVV10 single point of a slab in our DFT code, 3 runs (146 atoms): 337 to 742 s each on 60 vCPUs (AMD EPYC, Intel Xeon).", "r²SCAN+rVV10 single point of a slab in our DFT code, 4 runs (66 to 80 atoms): 183 to 295 s each on 16 vCPUs (Intel Xeon)."]}